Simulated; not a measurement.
{"formula": "Ra2MgRuO6", "space_group": "Fm-3m", "property": "magnetic ordering temperature, exchange couplings and magnons", "method": {"name": "r²SCAN linear response, with a classical Monte Carlo", "program": "The DFT code and UppASD 6.0.2"}, "notes": ["These values belong to the calculated collinear order, which may well not be the real one, and another order would have others.", "The spins are turned slightly, with all the electrons free to relax, and the energy is mapped on E = −Σ J e·e over pairs of unit vectors, so a positive J favours parallel spins.", "The model leaves out anisotropy, which can hold a collinear order against a small gain.", "The Curie–Weiss temperature is much rougher than an ordering temperature, and can have the wrong sign where couplings compete.", "A coupling's neighbours are the number of such pairs that an atom of its first site has, on average.", "The values leave out spin–orbit coupling.", "The remaining notes are on the crystal's structure and ground state.", "Nearly all the compounds of Ra from which the hull is built are copies of like elements' compounds, so a missing competing phase is likelier than usual.", "Without a U, r²SCAN can turn an insulating oxide or halide with moments into a metal.", "The magnetic orders were compared without spin–orbit coupling, which is strong on Ru, and can change which is lowest.", "r²SCAN can give a metal moments that are too large, or that the real one lacks, and can choose the wrong order."], "caution": "Some of these results are doubtful; see the notes after them.", "values": {"neel_temperature_K": null, "mean_field_temperature_K": null, "curie_weiss_temperature_K": 3.0, "model_keeps_the_order": false, "magnon_bandwidth_meV": null, "mean_spins_with_what_they_induce_μB": {"Ru": 1.91}, "chief_couplings": [{"pair": "Ru–Ru", "distance_Å": 5.78, "neighbours": 6, "spins": "parallel", "J_meV": 2.7}, {"pair": "Ru–Ru", "distance_Å": 5.78, "neighbours": 6, "spins": "opposed", "J_meV": -2.36}, {"pair": "Ru–Ru", "distance_Å": 8.18, "neighbours": 6, "spins": "opposed", "J_meV": 0.69}, {"pair": "Ru–Ru", "distance_Å": 10.02, "neighbours": 6, "spins": "parallel", "J_meV": -0.62}, {"pair": "Ru–Ru", "distance_Å": 10.02, "neighbours": 18, "spins": "67% opposed", "J_meV": -0.09}]}, "structure": {"cell": {"a": 8.179}, "sites": [["Ra", "8c", 0.25, 0.25, 0.25], ["Mg", "4a", 0, 0, 0], ["Ru", "4b", 0.5, 0.5, 0.5], ["O", "24e", 0.2629, 0, 0]], "relaxed_in": "r²SCAN", "starting_structure": "a guess, made by putting other elements into another crystal's structure, with its cell estimated from like compounds, by learned potentials and a fit to DFT's volumes"}, "ground_state": {"method": "r²SCAN", "program": "dft", "energy_above_hull_meV_per_atom": 21, "magnetic_order": "antiferromagnetic"}, "notes_on_the_results": {"notes": ["With all its spins parallel, the crystal lies 17 meV per spin above this order in r²SCAN, which is far more than in the model. So its spins don't follow the model, and none of these values can be relied on.", "An oxide or a halide without a gap is often a false metal, whose couplings can be far from the real crystal's.", "In this calculation it is a metal.", "All of one atom's couplings add up to: Ru +23.9 meV. In such a sum each counts as positive where it favours this order. The model fades them out between 12 and 24 Å, and each sum is of the faded ones, though the chief couplings are given whole. Pairs that the crystal's symmetry relates have different couplings in this order, which no Heisenberg model on a rigid lattice would give. The couplings are therefore averaged for all but the magnons, and then add up to: Ru −4.00 meV. In the model, parallel spins lie 2.4 meV per spin below this order, with the structure held.", "Cooled in UppASD, the model ends in another collinear order, 4.5 meV per spin below this order. In that state the Ru–Ru pairs at 8.18 Å that are opposed in this order have a mean cosine of +1.00, and the Ru–Ru pairs at 10.02 Å that are parallel in this order have a mean cosine of −0.33.", "In a classical Monte Carlo (UppASD) the cooled state orders at 14 K, against 19 K in mean field. Since that state isn't the collinear order that was calculated, neither of its temperatures is given as a value. Couplings from small turns may not hold so far from the calculated order, so they suggest only that turning some spins would lower it.", "The response is on a k-mesh of 392 points, with a smearing of 0.1 eV.", "A metal's distant couplings converge slowly. In our test on 142 metals of up to 16 atoms, by the force theorem, a k-mesh 1.5 times as fine, with the couplings faded out by 36 Å, changed the mean-field temperature by a median 1%. It changed those stiffnesses and magnon speeds that we would give as values by a median 3%, and one in ten by over 14%, and it reversed the order's stability against small turns in 9 of the metals.", "The remaining notes are on the crystal's structure and ground state.", "The Ru ions lie on a symmetry axis and, by a rough count from the net moment, may have their d level partly filled. Uniform strains that split it led to no clearly lower state, but no run started from a Jahn–Teller distortion that alternates from ion to ion. So r²SCAN could have missed a gap that needs such a distortion, or an order of the orbitals or charges."]}, "run_times": {"this_property": ["r²SCAN single point with exchange couplings (20 atoms, 392 k-points, spin-polarised): 4.7 min on 16 vCPUs (Intel Xeon).", "UppASD, classical Heisenberg Monte Carlo temperature scan with the model's ground state and spin waves (2 spins and 428 couplings per cell, supercells of some thousands of spins): 4.0 min on 2 vCPUs (AMD EPYC).", "Together these used 83 vCPU-minutes."]}}